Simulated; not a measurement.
{"series": "Adsorption of the methylaluminium chlorides on TiN(111), with a full layer of F in the places of the next N", "what_changes": "the number of Cl", "about": "These values are gathered from the members' own records, and the series may have further members that aren't given here. A pair of members is compared in the methods that have both. The methods disagree on it if two put it in opposite orders, each by more than any stated margin, and it's otherwise too close to tell if one is within that margin. Signs are counted likewise. A percentage is null where the mean size is within the margin. Agreement between methods doesn't show that they're right.", "quantities": [{"quantity": "adsorption energy, in eV", "methods_and_checks": ["Plane-wave PAW DFT, with one adsorbate in a periodic slab's cell. A learned potential proposed the poses, r²SCAN+rVV10 relaxed the best, and the other functionals took its lowest structure, which they relaxed again on metals and left as it was elsewhere, so another form may be lower in them. Each value is for the lowest structure found in which the adsorbate stays whole, counted from the clean slab and the free adsorbate, and is negative for binding. A member that reacted in every start, or in effect in its lowest structure, is missing. Reactions weren't searched for and no barrier was calculated, so a member with no remark on a lower product may be only metastable too. Members can also differ in their cell, as each one's coverage shows, and unlike surfaces in their slab's thickness and in how fully they're ended."], "members": [{"member": "AlMe3", "note": "1.1 per nm²; Al partly bonded to the surface's F at 2.26 Å; counted from the monomer, though its vapour can be largely dimers; its class is unchecked against measurements", "r²SCAN+rVV10": -0.54, "rev-vdW-DF2": -0.42, "vdW-DF2": -0.48}, {"member": "AlMe2Cl", "note": "1.1 per nm²; Al bonded to the surface's F at 2.12 Å; counted from the monomer, though its vapour can be largely dimers; its class is unchecked against measurements", "r²SCAN+rVV10": -0.58, "rev-vdW-DF2": -0.44, "vdW-DF2": -0.49}, {"member": "AlCl3", "note": "1.1 per nm²; Al bonded to the surface's F at 1.94 Å; counted from the monomer, though its vapour can be largely dimers; the search also met a lower product of a reaction, at -0.90 eV in r²SCAN+rVV10; its class is unchecked against measurements", "r²SCAN+rVV10": -0.79, "rev-vdW-DF2": -0.57, "vdW-DF2": -0.62}], "agreement": {"margin": 0.05, "all methods": {"on_each_member's_sign": {"agree": 3, "disagree": 0}, "on_each_pair's_order": {"agree": 2, "disagree": 0, "too_close_to_tell": 1}}, "rev-vdW-DF2 against r²SCAN+rVV10": {"on_each_member's_sign": {"agree": 3, "disagree": 0}, "on_each_pair's_order": {"agree": 2, "disagree": 0, "too_close_to_tell": 1}, "mean_difference": 0.16, "mean_absolute_difference_as_percent_of_the_mean_size": 25.1, "mean_absolute_difference_in_changes_between_members_as_percent_of_their_mean_size": 40.0}, "vdW-DF2 against r²SCAN+rVV10": {"on_each_member's_sign": {"agree": 3, "disagree": 0}, "on_each_pair's_order": {"agree": 2, "disagree": 0, "too_close_to_tell": 1}, "mean_difference": 0.107, "mean_absolute_difference_as_percent_of_the_mean_size": 16.8, "mean_absolute_difference_in_changes_between_members_as_percent_of_their_mean_size": 44.0}}}]}